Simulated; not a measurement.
{"material": "R-3m Bi₂Te₂S(0001) on P-62m CaAgAs(10-10)", "family": "junctions of semiconductors and insulators", "design": {"substrate": "CaAgAs", "film": "Bi2Te2S", "fit": 1}, "method": "One abrupt interface between two stoichiometric slabs in vacuum, at 0 K, with the film strained to the substrate. Indices are on the axes of each space group's standard setting. Each crystal was relaxed beforehand in r²SCAN+rVV10 in VASP. The learned potential PET-MAD ranked its faces and endings, and with D3 chose the arrangement, and but for magnetic metals and some other magnets set the film's thinning and inner displacements and each slab's far face, which DFT holds as they are. r²SCAN+rVV10 in our DFT code (PAW, 480 eV, dipole correction) relaxed up to 6 Å on each side of the interface, and the same atoms of each slab alone, for up to three pairs of endings. The values are those of the pair with the highest work of separation less the cost of its two cuts, which is the potential's less what the bare slabs gain in DFT. Band edges are those of the unstrained bulk crystals in HSE06, plus any spin–orbit shift, lined up by the atoms' potentials in each slab's middle, and followed to the interface along any field there. The spin–orbit shifts of CaAgAs and Bi₂Te₂S are HSE06's own, on that build. They're how far the whole zone's edges move, against the mean potential, when the coupling is turned on.", "check_against_measurements": {"summary": "The valence offsets were compared with published measurements on 103 pairs, whatever face was measured, and the conduction offsets on 40, many of them derived from measured gaps. They were 0.91 and 0.93 eV off (root mean square). Half of the valence offsets were within 0.38 eV, but 19 missed by over 1 eV, and the worst by 3.9 eV. Sorted afterwards, those with a face that is said to be made neutral by a partly filled plane, or with a warning of a field, did no better than predicting no change, and those with a gap of over 6 eV were about 1.2 eV off. The work and the dipole are unchecked. About a fifth of the library was added after this comparison: most of its magnets, ordered alloys and semimetals, every crystal of over 24 atoms, and those with Pr, Nd or a noble gas.", "properties": {"valence offset": {"bar": "missed, with a mean error in a change of 0.92 eV, against a bar of 0.35 and 1.76 for predicting no change", "least_change_taken_as_resolved": "0.95 eV"}, "conduction offset": {"bar": "missed, with a mean error in a change of 0.70 eV, against a bar of 0.35 and 1.42 for predicting no change", "least_change_taken_as_resolved": "0.95 eV"}}}, "known_limit": "Our DFT code often warns that a k-mesh, which is shifted off Γ, lacks the crystal's symmetry. For 107 bulk crystals with that warning, the HSE06 gaps were within 0.1 eV of VASP's. Its effect on the slabs is untested.", "warnings": ["Nothing tests how far the two crystals would react in time, or whether this interface could be grown. Other faces, endings or oxygen contents can give very different values."], "caution": "Some of these results are doubtful; see the notes after them.", "substrate": {"formula": "CaAgAs", "space_group": "P-62m", "lattice_lengths_A": [7.18, 7.18, 4.264], "face": "(10-10)", "cells_in_the_ending": 1, "outer_planes_before_relaxing": "Ca, As at 0.5 Å, Ag at 1.0 Å, CaAgAs at 2.6 Å", "on_the_relaxed_bare_face": "each element's outermost atom lies at a depth of 0.0 Å for Ca, 0.4 Å for As and 1.2 Å for Ag", "hse06_gap_eV": 0.06, "r2scan_rvv10_gap_without_spin_orbit_coupling_eV": 0.1, "spin_orbit_coupling_included": true, "bare_ionisation_energy_eV": 2.59, "bare_electron_affinity_eV": 2.53}, "film": {"formula": "Bi2Te2S", "space_group": "R-3m", "lattice_lengths_A": [4.259, 4.259, 30.581], "face": "(0001)", "cells_in_the_ending": 1, "outer_planes_before_relaxing": "Te, Bi at 1.8 Å", "on_the_relaxed_bare_face": "each element's outermost atom lies at a depth of 0.0 Å for Te, 1.8 Å for Bi and 3.6 Å for S", "note": "The lattice lengths are the unstrained crystal's, and the bare levels the strained film's.", "hse06_gap_eV": 0.14, "r2scan_rvv10_gap_without_spin_orbit_coupling_eV": 0.61, "spin_orbit_coupling_included": true, "bare_ionisation_energy_eV": 5.29, "bare_electron_affinity_eV": 5.16}, "fit": "2 cells of Bi₂Te₂S(0001) on 1 of CaAgAs(10-10), with [1-210] along [0001], in 30.6 Å² and 66 atoms; the film is strained by +0.1% and −2.7% in the plane and +1.4% along its normal", "values": {"valence_offset_eV": null, "conduction_offset_eV": null, "work_of_separation_J_per_m2": 0.68, "shortest_distance_across_A": 3.25, "interface_dipole_eV": null, "alignment": null}, "standard_errors": {"valence_offset_eV": null, "conduction_offset_eV": null, "interface_dipole_eV": null, "shortest_distance_across_A": 0.2}, "definitions": {"valence_offset_eV": "The film's valence edge less the substrate's.", "conduction_offset_eV": "The film's conduction edge less the substrate's.", "work_of_separation_J_per_m2": "The energy to part the interface into two relaxed slabs, with the film still strained.", "shortest_distance_across_A": "The shortest distance between an atom of the substrate and one of the film.", "interface_dipole_eV": "How far joining raises the film's levels against the substrate's, from where a common vacuum level puts them.", "standard_errors": "Rough allowances for tied endings, a field in a slab, charge in r²SCAN's bands or a semimetal's gap on the k-mesh. They aren't statistical, and leave out the method's own error."}, "search": ["the learned potential PET-MAD, with D3's dispersion, relaxed 48 placings of 3 pairs of endings, and has a work of separation of 0.83 J/m² for this one", "CaAgAs ends, before relaxing and in one cell of its face, in Ca, As at 0.5 Å, Ag at 1.0 Å, CaAgAs at 2.6 Å", "Bi₂Te₂S ends, before relaxing and in one cell of its face, in Te, Bi at 1.8 Å"], "other_endings": null, "bonding": "shortest distance across 3.25 Å (Te–Ca, the film's atom first); contacts within 1.17 times their covalent radii and 0.7 Å of both atoms' shortest: Te–Ca 9.8 per nm² at 3.25–3.30 Å", "structure": {"cell_A": [[4.264, 0.0, 0.0], [0.0, 7.18, 0.0], [0.0, 0.0, 67.2]], "symbols": "Ca As Ag Ca Ag As Ag As Ca Ca As Ag Ca Ag As Ag As Ca Ca As Ag Ca Ag As Ag As Ca Ca As Ag Ca Ag As Ag As Ca Te Bi S Bi Te Te Bi S Bi Te Te Bi S Bi Te Te Bi S Bi Te Te Bi S Bi Te Te Bi S Bi Te", "substrate_atoms": 36, "positions_from_the_learned_potential_A": [[4.26, 1.94, 6.78], [2.13, 0.12, 7.17], [2.13, 4.77, 7.91], [4.26, 6.62, 9.2], [2.13, 1.84, 9.28], [4.26, 3.61, 9.2], [2.13, 4.49, 10.82], [2.13, 0.01, 11.34], [0.0, 2.1, 11.81], [0.0, 5.69, 12.88], [2.13, 3.59, 13.38], [2.13, 0.9, 13.9], [0.0, 2.97, 15.45], [2.13, 5.39, 15.45], [0.0, 7.18, 15.45], [2.13, 0.9, 17.0], [2.13, 3.59, 17.52], [0.0, 5.69, 18.02], [0.0, 2.1, 19.1], [2.13, 7.18, 19.6], [2.13, 4.49, 20.12], [0.0, 6.56, 21.67], [2.13, 1.8, 21.67], [0.0, 3.59, 21.67], [2.13, 4.49, 23.22], [2.13, 0.0, 23.74], [0.0, 2.1, 24.24], [4.26, 5.69, 25.3], [2.13, 3.59, 25.76], [2.12, 0.88, 26.32], [4.26, 3.0, 27.88], [2.13, 5.43, 27.84], [4.26, 0.0, 27.9], [2.13, 1.11, 29.29], [2.13, 3.67, 29.83], [4.26, 5.52, 30.43], [4.25, 0.94, 60.42], [4.25, 5.7, 58.62], [2.12, 6.88, 56.85], [4.25, 0.88, 55.11], [4.25, 5.64, 53.31], [2.11, 6.9, 50.08], [2.12, 4.48, 48.28], [4.25, 5.67, 46.52], [2.12, 6.87, 44.77], [2.12, 4.45, 42.97], [4.25, 5.7, 39.74], [2.12, 6.87, 37.94], [2.11, 4.5, 36.11], [4.25, 5.61, 34.45], [2.12, 6.89, 32.54], [2.12, 4.53, 60.42], [2.12, 2.11, 58.62], [4.26, 3.29, 56.85], [2.12, 4.47, 55.11], [2.12, 2.05, 53.31], [4.25, 3.31, 50.08], [4.25, 0.89, 48.28], [2.12, 2.08, 46.52], [4.25, 3.28, 44.77], [4.25, 0.86, 42.97], [2.11, 2.11, 39.74], [4.25, 3.28, 37.94], [4.25, 0.82, 36.21], [2.11, 2.1, 34.48], [4.24, 3.16, 32.65]], "relaxed_positions_A": [[4.26, 1.94, 6.78], [2.13, 0.12, 7.17], [2.13, 4.77, 7.91], [4.26, 6.62, 9.2], [2.13, 1.84, 9.28], [4.26, 3.61, 9.2], [2.13, 4.49, 10.82], [2.13, 0.01, 11.34], [0.0, 2.1, 11.81], [0.0, 5.69, 12.88], [2.13, 3.59, 13.38], [2.13, 0.9, 13.9], [0.0, 2.97, 15.45], [2.13, 5.39, 15.45], [0.0, 7.18, 15.45], [2.13, 0.9, 17.0], [2.13, 3.59, 17.52], [0.0, 5.69, 18.02], [0.0, 2.1, 19.1], [2.13, 7.18, 19.6], [2.13, 4.49, 20.12], [0.0, 6.56, 21.67], [2.13, 1.8, 21.67], [0.0, 3.59, 21.67], [2.13, 4.49, 23.22], [2.13, 0.0, 23.74], [0.0, 2.1, 24.24], [4.26, 5.69, 25.33], [2.13, 3.59, 25.81], [2.13, 0.88, 26.31], [4.26, 2.98, 27.91], [2.13, 5.42, 27.87], [4.26, 0.0, 27.93], [2.13, 1.09, 29.3], [2.13, 3.67, 29.9], [4.26, 5.57, 30.4], [4.26, 0.93, 60.44], [4.26, 5.69, 58.64], [2.13, 6.87, 56.87], [4.26, 0.87, 55.12], [4.26, 5.63, 53.32], [2.12, 6.88, 50.1], [2.12, 4.46, 48.3], [4.26, 5.66, 46.54], [2.13, 6.86, 44.78], [2.13, 4.43, 42.98], [4.25, 5.69, 39.76], [2.12, 6.86, 37.96], [2.12, 4.48, 36.13], [4.25, 5.57, 34.43], [2.12, 6.86, 32.56], [2.13, 4.52, 60.44], [2.13, 2.1, 58.64], [4.26, 3.28, 56.87], [2.13, 4.46, 55.12], [2.13, 2.04, 53.32], [4.25, 3.29, 50.1], [4.25, 0.87, 48.3], [2.12, 2.07, 46.54], [4.26, 3.27, 44.78], [4.26, 0.84, 42.98], [2.12, 2.1, 39.76], [4.25, 3.27, 37.96], [4.25, 0.78, 36.25], [2.12, 2.11, 34.44], [4.25, 3.14, 32.56]], "largest_force_eV_per_A": 0.017}, "notes_on_the_results": {"warnings": ["Spin–orbit coupling may close or invert Bi₂Te₂S's gap, so its edges may be out by a few tenths of an eV.", "The comparison with measurements had no search of the whole zone, and took every spin–orbit shift from r²SCAN, so it doesn't test how the edges of CaAgAs and Bi₂Te₂S are found here.", "Another pair of endings ties with the first, in this ranking or in the potential's alone, so its values could have come first."], "why_null": "Values of valence_offset_eV, conduction_offset_eV, interface_dipole_eV, alignment and other_endings that aren't known to be sound are left out."}, "run_times": ["structure search with the learned potential PET-MAD and D3 (66 atoms): 137 s on 16 vCPUs (AMD EPYC).", "r²SCAN+rVV10 potentials and edges of a bulk crystal in our DFT code, 2 runs (5 to 9 atoms): 6 to 14 s each on 16 vCPUs (AMD EPYC).", "HSE06 band edges of a bulk crystal in our DFT code, 2 runs (5 to 9 atoms): 12 to 16 s each on 16 vCPUs (AMD EPYC).", "r²SCAN+rVV10 relaxation of a slab in our DFT code, 7 runs (30 to 66 atoms): 36 to 230 s each on 16 vCPUs (AMD EPYC, Intel Xeon).", "r²SCAN+rVV10 single point of a slab in our DFT code, 7 runs (30 to 66 atoms): 25 to 610 s each on 16 vCPUs (AMD EPYC, Intel Xeon).", "HSE06 band edges of CaAgAs, at listed points and over the zone, in our DFT code (9 atoms): 65 s on 16 vCPUs (Intel Xeon).", "HSE06 band edges of CaAgAs over the zone, without and with spin–orbit coupling, each started from r²SCAN, in our DFT code (9 atoms): 1,268 s on 16 vCPUs (Intel Xeon).", "HSE06 band edges of Bi₂Te₂S, at listed points and over the zone, in our DFT code (5 atoms): 21 s on 16 vCPUs (Intel Xeon).", "HSE06 band edges of Bi₂Te₂S over the zone, without and with spin–orbit coupling, each started from r²SCAN, in our DFT code (5 atoms): 418 s on 16 vCPUs (Intel Xeon)."]}